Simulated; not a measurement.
{"reaction": "Al(C2H5)3 + CH3SH → Al(C2H5)2(CH3S) + C2H6", "what": "Protolysis in the gas: the CH3S of CH3SH takes the place of C2H5 on Al, and that leaves with its H.", "about": "One reaction of two uncharged molecules in the gas. The first is a precursor for atomic layer or chemical vapour deposition, a fragment of one or the product of its earlier exchanges, and the other a co-reactant, etchant, by-product or radical that it may meet. Such reactions run where doses overlap, and are only analogues of those on a surface. The reaction was listed by rule, so the same pair may react faster in another way, and its molecules may never have been made. Each is taken as a monomer, though some, such as BH3 and many of Al's, dimerise. Formulas show which atoms are joined, and no multiple bonds.", "method": {"program": "PySCF 2.15.1, in Gaussian basis sets with density fitting. Elements beyond Kr have scalar-relativistic core potentials, and lighter ones no relativity.", "search": "The learned potential OrbMol-v2 searched each molecule's shapes, conformers and spins. It sought the path from random guesses with the bonds half made, and by drawing the free molecules together, and followed each saddle down on both sides. Isomers of one complex are taken to interconvert freely.", "structures": "The lowest few forms of each molecule and the lowest path's saddles were relaxed in ωB97X-D3(BJ), in def2-TZVP with def2-SVP on C and H. So were that path's intermediates, and the reactants' complex and the deepest one where the potential binds them by over 34 kJ/mol, in one whole spin. That functional also gave the harmonic vibrations (by finite differences), the dipoles, the Mayer bond orders and the Hirshfeld charges, whose free atoms are spherical, spin-restricted Hartree–Fock ones.", "energies": "Single points on those structures in def2-TZVPD, with no counterpoise correction. ωB97M-V is the main method, and each molecule has the spin that is lowest in it. Open shells are unrestricted, and so is a singlet saddle, pair's complex or molecule with a partly filled d shell, where ωB97X-D3(BJ) finds that lower. Those states were tested for stability only in that functional, from which the others start. The d⁰ molecules of Cr, Ru and Os were tested too, unless a doubt says otherwise, but are taken as open shells only where all four functionals prefer that by 8 kJ/mol or more, since exact exchange favours it. Other singlet molecules are restricted and untested. r²SCAN has no exact exchange, and usually puts barriers too low. Spin–orbit coupling is left out, but for the levels of free O, OH and halogen atoms, which are from separate first-order PBE0 runs in our DFT code.", "CCSD(T)": "On restricted Hartree–Fock orbitals with a frozen core, in def2-TZVPP, plus MP2's change on going to def2-QZVPP. It isn't extrapolated to a complete basis. Transition metals' outer s and p shells, and the d shells of Ga to Br and In to I, are correlated in these valence bases with no counterpoise correction, which overbinds their saddles and complexes (by up to 26 kJ/mol, or 39%, in a few tests in MP2).", "thermal_terms": "Ideal gases at 1 bar, of rigid rotors with unscaled harmonic vibrations, each in one conformer. The entropy of modes under about 100 cm⁻¹ is damped by Grimme's formula. All the methods share these terms.", "rates": "Transition-state theory from the free reactants over each saddle, with Eckart's tunnelling. That is in series with their meeting, as hard spheres 5 Å across, and with the products' parting, by detailed balance with such a meeting (or for a single product, with its falling apart at kT/h). They're forward rates, in the limit of high pressure, with any complex in a steady state. An error of 10 kJ/mol changes one eightfold at 300 °C. The shared entropies' error can be tenfold too, and isn't in the spread."}, "known_errors": ["Against measurements on small molecules, ωB97M-V missed three of our five marks. Its reaction enthalpies are off by 7 kJ/mol on average (8%) in 27 cases with no transition metal, which passed, and by 20 (24%) in 14 with one, which missed. Its 16 rates of abstraction are off threefold on average, which passed. Its 12 other rates are off twentyfold, and their changes between like cases by 106%, which missed. The worst are its only two of transition metals: Ti(NMe2)4 with NH3 is ten million times too slow, for no known reason, and Fe(CO)4 with H2, which changes spin, 20,000 times too fast. Its 20 activation energies are off by 7 kJ/mol (42%), which missed. In that order CCSD(T), which lacks that Ti case, is off by 6%, 16%, elevenfold, eightfold and 21%. Four more cases have no calculated rate. Nearly all the rates are of silanes and germanes, and none is of Mo, W, Ru, Rh or Ir, nor of an exchange between centres, a silylation, an addition to an oxo or a transfer of O.", "In 47 random cases with a rate, most of them small, a separate search from other random starts gave one over ten times higher in 1 (2%), by 300,000 times, and over ten times lower in 2.", "DFT refines only the potential's lowest saddle for a stage, unless that fails. "], "molecules": {"Al(C2H5)3": {"spin": "singlet", "reacting_bonds": ["Al–C 1.96 Å, order 1.03"], "charges_e": ["Al +0.57"], "dipole_D": 0.0, "symmetry_number": 3}, "CH3SH": {"spin": "singlet", "reacting_bonds": ["H–S 1.34 Å, order 0.98"], "dipole_D": 1.59, "symmetry_number": 1}, "Al(C2H5)2(CH3S)": {"spin": "singlet", "reacting_bonds": ["Al–S 2.18 Å, order 1.21"], "charges_e": ["Al +0.51"], "dipole_D": 1.83, "symmetry_number": 1}, "C2H6": {"spin": "singlet", "reacting_bonds": ["H–C 1.10 Å, order 0.98"], "dipole_D": 0.0, "symmetry_number": 6}}, "reaction_enthalpy_at_298_K_kJ_mol": {"ωB97M-V": -120.5, "PW6B95-D3(BJ)": -126.6, "PBE0-D3(BJ)": -124.7, "r²SCAN-D4": -127.2, "CCSD(T)": -124.3, "range": "6.7 kJ/mol, 5% of their mean size", "signs": "agree"}, "of_which_zero_point_kJ_mol": 10.3, "reaction_entropy_at_298_K_J_mol_K": -11.7, "ωB97M-V_reaction_free_energy_at_1_bar_kJ_mol": {"100 °C": -115.9, "200 °C": -114.4, "300 °C": -112.7, "400 °C": -110.9}, "paths": [{"whole_spin": "singlet", "tries": 208, "path": "The lowest found. A lower one may exist.", "stages": [{"saddle_between": "the reactants' complex and the products' complex, by descents on the potential, whose saddle is like this one", "imaginary_mode_cm-1": "1103i", "enthalpy_over_the_free_reactants_at_298_K_kJ_mol": {"ωB97M-V": 9.2, "PW6B95-D3(BJ)": -0.4, "PBE0-D3(BJ)": -13.4, "r²SCAN-D4": -18.7, "range": "27.9 kJ/mol, 268% of their mean size", "signs": "differ"}, "of_which_zero_point_kJ_mol": 2.5, "entropy_at_298_K_J_mol_K": -176.2, "parting": ["Al–C 2.10 Å, order 0.71", "H–S 1.56 Å, order 0.57"], "forming": ["Al–S 2.39 Å, order 0.59", "H–C 1.57 Å, order 0.23"], "other_bonds_between_the_two": ["Al–H 1.83 Å, order 0.14"], "charge_on_the_first_reactants_atoms_e": -0.07, "structure_Å": "Al 0.00 0.00 0.00; C 1.66 0.67 0.79; H 2.18 1.30 0.04; H 2.36 -0.15 1.02; C 1.39 1.50 2.06; H 2.30 1.90 2.52; H 0.73 2.36 1.84; H 0.87 0.91 2.83; C -1.44 1.17 -0.63; H -1.71 1.87 0.18; H -2.35 0.59 -0.84; C -1.02 1.96 -1.88; H -1.81 2.65 -2.24; H -0.77 1.30 -2.72; H -0.13 2.58 -1.69; C 0.31 -1.51 -1.42; H 1.02 -2.34 -1.23; H 0.93 -0.76 -1.96; C -0.84 -1.96 -2.32; H -1.50 -1.11 -2.58; H -1.48 -2.71 -1.82; H -0.50 -2.41 -3.27; C 0.55 -2.31 2.18; H 0.88 -1.62 2.96; H 0.34 -3.29 2.63; H 1.34 -2.42 1.43; S -0.96 -1.68 1.40; H -0.40 -1.78 -0.04"}], "lowest_complexes_found": [{"what": "the reactants' complex", "enthalpy_over_the_free_reactants_at_298_K_kJ_mol": {"ωB97M-V": -60.3, "PW6B95-D3(BJ)": -63.3, "PBE0-D3(BJ)": -65.1, "r²SCAN-D4": -63.4, "range": "4.8 kJ/mol, 8% of their mean size", "signs": "agree"}, "entropy_at_298_K_J_mol_K": -165.9, "parting": ["Al–C 1.98 Å, order 1.01", "H–S 1.34 Å, order 0.94"], "forming": ["Al–S 2.51 Å, order 0.43", "H–C 3.23 Å, order 0.00"], "charge_on_the_first_reactants_atoms_e": -0.29}]}], "rates": {"°C": [100, 200, 300, 400], "log10_rate_constant_cm3_per_molecule_and_s": {"ωB97M-V": [-16.6, -16.3, -16.0, -15.7], "PW6B95-D3(BJ)": [-15.5, -15.3, -15.2, -15.1], "PBE0-D3(BJ)": [-13.7, -13.9, -14.0, -14.1], "r²SCAN-D4": [-13.0, -13.4, -13.6, -13.7], "range": [3.6, 2.9, 2.4, 2.0]}, "ωB97M-V_log10_chance_per_collision": [-7.2, -6.9, -6.7, -6.5], "ωB97M-V_limited_at_300_°C_by": "a saddle", "ωB97M-V_tunnelling_factor_at_the_highest_saddle": [1.9, 1.5, 1.3, 1.2]}, "run_times": ["search over shapes, conformers and spins, with the learned potential OrbMol-v2, 4 runs (6 to 22 atoms): 12 to 98 s each on 4 vCPUs (AMD EPYC).", "ωB97X-D3(BJ) relaxations and vibrations, and single points in four functionals, in PySCF, 2 runs (20 to 22 atoms): 580 to 856 s each on 8 vCPUs (AMD EPYC).", "ωB97X-D3(BJ) relaxations and vibrations, and single points in four functionals, in PySCF, 2 runs (6 to 8 atoms): 34 to 39 s each on 4 vCPUs (AMD EPYC).", "search for a reaction's path, with the learned potential OrbMol-v2, 2 runs (28 atoms): 668 to 1,519 s each on 16 vCPUs (AMD EPYC, Intel Xeon).", "ωB97X-D3(BJ) saddle search and vibrations, and single points in four functionals, in PySCF (28 atoms): 3,760 s on 8 vCPUs (AMD EPYC).", "ωB97X-D3(BJ) relaxation of a complex, its vibrations, and single points in four functionals, in PySCF (28 atoms): 3,758 s on 8 vCPUs (AMD EPYC).", "CCSD(T) in a triple-zeta basis, and MP2 in that and a quadruple-zeta one, in PySCF (22 atoms): 1,993 s on 32 vCPUs (AMD EPYC).", "CCSD(T) in a triple-zeta basis, and MP2 in that and a quadruple-zeta one, in PySCF, 2 runs (6 to 8 atoms): 28 to 32 s each on 4 vCPUs (AMD EPYC, Intel Xeon).", "CCSD(T) in a triple-zeta basis, and MP2 in that and a quadruple-zeta one, in PySCF (20 atoms): 3,879 s on 16 vCPUs (AMD EPYC)."]}